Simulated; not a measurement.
{"film": "amorphous InGaZnO₄", "defect": "one F in place of an O", "series": "F atoms in place of O in amorphous InGaZnO₄, from site to site", "method": "Plane-wave PAW DFT in our DFT code, at the one k-point (¼, ¼, ¼) and at the film's own fixed lattice. r²SCAN found the structures, with the middle of a smooth cutoff at 330 eV in the searches and then at 540 eV. HSE06, DD-PBE0 and HISS are single points at those structures, at 510 eV. DD-PBE0 has 1/ε∞ = 0.276 of exact exchange, by the film's calculated ε∞, and HISS is a double range-separated hybrid. An even number of electrons was relaxed without spin, and then tested for a lower magnetic state in r²SCAN, but not in the hybrids. \"HSE06, relaxed\" is no single point, but has each structure converged again in HSE06. At each charge DFT relaxed starting structures about the site. Where a first round of those gave a form of the wanted sort, with an even number of electrons, a learned potential proposed more. The lowest form of that sort was taken, which needn't be the lowest in the cell. Where hops were searched, it then settled, step by step, into any lower minimum that it reaches with its charge kept, either over less than 0.2 eV or, if that minimum is no hop away, by a way no higher than its lowest hop. The film wasn't annealed about it. At +1 it's the ion F⁻ at the chosen O's site, or within 2.5 Å of it. At −1, r²SCAN searched for a form that traps two further electrons on metals, of which one lies within 4.2 Å of that site or of the ion. Where there is none, or the level (+1/−1) lies over the conduction edge, it's a shallow donor as far as this search shows, and any such trap is at most metastable. Its starts had the ion at or beside its site, so that form and level are for an ion that has had no time to diffuse away. Parting into a neutral vacancy and a distant ion is often lower, and is estimated apart, where both were calculated. That adds the vacancy's formation energy to that of the added ion that is its cell's lowest in r²SCAN, with no interaction or barrier. Charge 0 wasn't searched, since all three traps of one electron that we tested gave it to the band in a larger cell. A hop moves the defect by over 1.5 Å, or changes which anions are bonded to each other. It keeps its charge all the way, and in r²SCAN has a barrier back of at least 0.15 eV. Ways on which the charge leaves for a band weren't aimed at, and don't count. A move of under 2.5 Å counts only if the ion both loses a metal and gains one. Changing places with an O was hardly searched. A hop may only cross the void that it's in, and leaving that can take several times as much, so the lowest doesn't show how mobile it is. Its hops were aimed at places between the film's atoms. Most leave its own site vacant, though an O may move in. Those by way of a second vacancy, which may be far lower, weren't searched. A hop's barrier is r²SCAN's highest saddle over the start, with no zero-point energy or correction for images. Where it has several, those within 0.1 eV of that one were tested too, and some lower ones, as where its prefactor is large. Its rate adds the waiting time over any of them that lengthens the wait by a quarter or more in some method. An untested one may still be the slowest. A rate is along that one way, and counts no time in any minimum but the start. A hop's end may fall further. A single hop may be undone, so these aren't the activation energies of diffusion. Climbing-image nudged elastic bands (NEBs) ran towards the likeliest neighbouring minima. A saddle was sought at each hump, and any that converged was relaxed down both sides, until saddles, or NEBs with no hump, joined the two ends, or a few rounds had run. The lowest hops found are given, with each sort of end in turn. Rates are from harmonic transition-state theory with quantum modes and no thermal expansion, times Skodje and Truhlar's tunnelling factor for a parabolic barrier. A prefactor is one saddle's rate divided by exp(−barrier/kT), so it includes the zero-point energy, which the barrier leaves out. Every method's rate has r²SCAN's prefactor, in which any other mode within 15 cm⁻¹ of zero counts as 15. The modes are the whole cell's, at the lower cutoff. Structures and charges are r²SCAN's. A way that was still unjoined after a few rounds of NEBs was dropped, unless those put it under every joined hop, in which case more were run. In, Ga and Zn count as bonded to O, F or N within 2.65, 2.35 and 2.5 Å, and to Cl within 0.35 more. Two anions are bonded within 2.1 Å, or 2.3 with Cl. A metal's count of O leaves out an added O₂. Its bond to O is broken or made if it passes that length by 0.15 Å on both sides.", "film's_making": "The film is modelled by 8 cubic, periodic and stoichiometric cells of 168 atoms, with no surface and no hydrogen of their own. A learned potential cooled each from a melt, at 10 K/ps from 1,900 to 700 K, at no pressure. r²SCAN relaxed the cells to zero pressure, though a cube keeps a shear stress of about 1 GPa, and aged them: it put a vacancy (neutral, and +2) or a proton at each O, or a hydride beside each metal atom, relaxed, undid that and relaxed again, and kept any form that was over 0.04 eV lower with no O–O or metal–metal bond. A wider search can still find lower ones. A sputtered or ALD film isn't made so, and its structure may differ.", "known_errors": "At 14 sites of seven such defects in two compositions, r²SCAN's search was repeated with about twice the starts and paths. Two, of F and Cl in an O's place, found lower starts and hadn't ended. Of the others' 14 lowest barriers, eight stayed within 0.05 eV, and six fell, by 3 to 23%, so a lower hop is often missed. Converged again in cells four times as large, in r²SCAN at the lower cutoff, 13 barriers moved by 0.06 eV (root mean square; 4% of their mean), and one of them by about 20%. Another, which moves 26 atoms, didn't converge there. At the same structures, 94 r²SCAN barriers, none of them O₂'s, differed in VASP by 0.05 eV (root mean square; 4% of their mean), and the oxide ion's by 9%. Against the RPA at the same structures, 131 barriers of F, Cl, N₂ and the oxide ion differed by 8% in r²SCAN, 4% in HSE06, 5% in DD-PBE0 and 14% in HISS (root mean squares, over their mean of 1.3 eV). These defects' prefactors weren't tested, and nor was the harmonic approximation.", "lab_check": "We know of no measured barrier or rate that is surely this defect's, so these values are unchecked.", "cell": {"atoms": "In24 Ga24 Zn24 O96", "side_Å": 12.85, "film's_density_g/cm³": 5.84}, "site": "cell 7, site 140 (In2Ga), an O that was chosen at random, apart from its cell's others", "charges": [{"charge": "+1", "start": {"it_is": "a fluoride ion", "its_anions": [{"atom": "F", "its_metals_(and_how_many_O_each_has)": "Ga at 1.88 Å (3 O), In at 2.23 Å (5 O)", "Bader_charge_e": -0.77}]}, "search": "18 relaxations at neighbouring places, 10 NEBs and 14 saddles, some of which may be the same", "hops": [{"hop": "F moves to another place", "its_move_Å": 3.0, "its_metals": {"kept": "Ga", "lost": "In", "gained": "In2"}, "from_its_site_at_the_start_and_the_end_Å": [0.1, 3.0], "an_O_ends_within_1_Å_of_where_it_was": false, "saddles_on_the_way": 1, "film's_change": {"furthest_move": "F by 3.00 Å", "move_over_0.5_Å": "1 F, 1 O and 1 Ga", "bonds_broken": "1 In–O"}, "saddle": {"its_unstable_mode_moves_most": "O", "its_anions": [{"atom": "F", "its_metals_(and_how_many_O_each_has)": "Ga at 1.87 Å (3 O), In at 2.38 Å (5 O)", "Bader_charge_e": -0.78}], "moving_O's_metals": "Ga at 1.81 Å (3 O), In at 2.07 Å (5 O), In at 2.53 Å (6 O), In at 2.58 Å (5 O)", "atoms_within_3.5_Å_of_the_moving_O_xyz": "O 0.00 0.00 0.00; Ga -1.39 0.96 0.64; In 1.70 1.01 -0.62; O 1.90 -1.09 -1.16; In 0.74 -2.42 0.05; In -1.13 -0.77 -2.18; F -2.02 1.16 -1.12; O -1.39 -2.10 -0.62; O -2.65 -0.19 1.36; O -0.95 2.42 1.56; Ga -2.12 -1.96 1.17; O 1.24 3.13 -0.18; O 2.93 1.23 1.20; O 1.85 -2.27 1.79; O -0.71 -2.87 1.85", "imaginary_wavenumber_cm⁻¹": 114}, "end": {"it_is": "a fluoride ion", "its_anions": [{"atom": "F", "its_metals_(and_how_many_O_each_has)": "Ga at 2.09 Å (3 O), In at 2.29 Å (4 O), In at 2.32 Å (5 O)", "Bader_charge_e": -0.79}]}, "end_over_the_start_eV": {"r²SCAN": 0.91, "HSE06": 1.02, "DD-PBE0": 1.03, "HISS": 1.12, "HSE06, relaxed": 1.02}, "barrier_eV": {"r²SCAN": 1.58, "HSE06": 1.63, "DD-PBE0": 1.65, "HISS": 1.75, "HSE06, relaxed": 1.63}, "barrier's_range_across_methods": {"eV": 0.17, "percent_of_their_mean": 10}, "zero-point_change_eV": -0.02, "rates": {"100 °C": {"prefactor_THz": 34.0, "log10_of_the_rate_per_second": {"r²SCAN": -7.8, "HSE06": -8.5, "DD-PBE0": -8.7, "HISS": -10.0, "HSE06, relaxed": -8.5}, "range_in_decades": 2.2}, "250 °C": {"prefactor_THz": 34.0, "log10_of_the_rate_per_second": {"r²SCAN": -1.7, "HSE06": -2.2, "DD-PBE0": -2.3, "HISS": -3.3, "HSE06, relaxed": -2.2}, "range_in_decades": 1.6}, "400 °C": {"prefactor_THz": 34.0, "log10_of_the_rate_per_second": {"r²SCAN": 1.7, "HSE06": 1.3, "DD-PBE0": 1.2, "HISS": 0.5, "HSE06, relaxed": 1.3}, "range_in_decades": 1.2}}}], "barriers_of_the_other_hops_that_were_found,_in_r²SCAN_at_the_lower_cutoff_eV": [2.37, 3.24, 3.52]}], "note_on_the_runs": "A run of rough relaxations has up to four, with the time of all and the steps of the longest.", "run_times": ["rough r²SCAN relaxations of a search, in our DFT code, 5 runs (168 atoms): 288 to 945 s each on 4 vCPUs (AMD EPYC).", "rough r²SCAN bands, with their saddles and descents, in our DFT code, 10 runs (168 atoms): 537 to 5,417 s each on 4 vCPUs (AMD EPYC, Intel Xeon).", "r²SCAN saddle search and single point, in our DFT code (168 atoms): 347 s on 8 vCPUs (AMD EPYC 9755).", "single points in HSE06, DD-PBE0, HISS, with the search for lower states, in our DFT code, 2 runs (168 atoms): 42 s each on one H100.", "HSE06 saddle search and single point, in our DFT code (168 atoms): 35 s on one H100.", "r²SCAN relaxation and single point, in our DFT code (168 atoms): 259 s on 8 vCPUs (AMD EPYC 9755).", "HSE06 relaxation and single point, in our DFT code (168 atoms): 25 s on one H100.", "the whole cell's rough r²SCAN force constants, by finite differences, in our DFT code, 2 runs (168 atoms): 206 to 228 s each on one H100."]}